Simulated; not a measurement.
{"material": "I4₁/amd CaCrO₄(100) on P2₁/m V₂O₅(001)", "family": "junctions of semiconductors and insulators", "design": {"substrate": "V2O5", "film": "CaCrO4", "fit": 1}, "method": "One abrupt interface between two stoichiometric slabs in vacuum, at 0 K, with the film strained to the substrate. Indices are on the axes of each space group's standard setting. Each crystal was relaxed beforehand in r²SCAN+rVV10 in VASP. The learned potential PET-MAD ranked its faces and endings, and with D3 chose the arrangement, and but for magnetic metals and some other magnets set the film's thinning and inner displacements and each slab's far face, which DFT holds as they are. r²SCAN+rVV10 in our DFT code (PAW, 480 eV, dipole correction) relaxed up to 6 Å on each side of the interface, and the same atoms of each slab alone, for up to three pairs of endings. The values are those of the pair with the highest work of separation less the cost of its two cuts, which is the potential's less what the bare slabs gain in DFT. Band edges are those of the unstrained bulk crystals in HSE06, plus any spin–orbit shift from r²SCAN in VASP, lined up by the atoms' potentials in each slab's middle, and followed to the interface along any field there.", "check_against_measurements": {"summary": "The valence offsets were compared with published measurements on 103 pairs, whatever face was measured, and the conduction offsets on 40, many of them derived from measured gaps. They were 0.91 and 0.93 eV off (root mean square). Half of the valence offsets were within 0.38 eV, but 19 missed by over 1 eV, and the worst by 3.9 eV. Sorted afterwards, those with a face that is said to be made neutral by a partly filled plane, or with a warning of a field, did no better than predicting no change, and those with a gap of over 6 eV were about 1.2 eV off. The work and the dipole are unchecked. About a fifth of the library was added after this comparison: most of its magnets, ordered alloys and semimetals, every crystal of over 24 atoms, and those with Pr, Nd or a noble gas.", "properties": {"valence offset": {"bar": "missed, with a mean error in a change of 0.92 eV, against a bar of 0.35 and 1.76 for predicting no change", "least_change_taken_as_resolved": "0.95 eV"}, "conduction offset": {"bar": "missed, with a mean error in a change of 0.70 eV, against a bar of 0.35 and 1.42 for predicting no change", "least_change_taken_as_resolved": "0.95 eV"}}}, "known_limit": "Our DFT code often warns that a k-mesh, which is shifted off Γ, lacks the crystal's symmetry. For 107 bulk crystals with that warning, the HSE06 gaps were within 0.1 eV of VASP's. Its effect on the slabs is untested.", "warnings": ["Nothing tests how far the two crystals would react in time, or whether this interface could be grown. Other faces, endings or oxygen contents can give very different values."], "substrate": {"formula": "V2O5", "space_group": "P2_1/m", "lattice_lengths_A": [6.248, 3.549, 6.996], "face": "(001)", "cells_in_the_ending": 1, "outer_planes_before_relaxing": "O, VO at 1.5 Å, O₂ at 2.2 Å, V at 2.8 Å", "on_the_relaxed_bare_face": "each element's outermost atom lies at a depth of 0.0 Å for O and 1.5 Å for V", "hse06_gap_eV": 2.83, "r2scan_rvv10_gap_without_spin_orbit_coupling_eV": 1.75, "spin_orbit_coupling_included": false, "bare_ionisation_energy_eV": 9.77, "bare_electron_affinity_eV": 6.94}, "film": {"formula": "CaCrO4", "space_group": "I4_1/amd", "lattice_lengths_A": [7.217, 7.217, 6.256], "face": "(100)", "cells_in_the_ending": 1, "outer_planes_before_relaxing": "O₂, Ca₂Cr₂O₄ at 1.3 Å, O₂ at 2.6 Å", "on_the_relaxed_bare_face": "each element's outermost atom lies at a depth of 0.0 Å for O, 1.2 Å for Cr and 1.4 Å for Ca", "note": "The lattice lengths are the unstrained crystal's, and the bare levels the strained film's.", "hse06_gap_eV": 3.56, "r2scan_rvv10_gap_without_spin_orbit_coupling_eV": 2.47, "spin_orbit_coupling_included": false, "bare_ionisation_energy_eV": 8.6, "bare_electron_affinity_eV": 5.04}, "fit": "1 cell of CaCrO₄(100) on 2 of V₂O₅(001), with [001] along [100], in 44.4 Å² and 144 atoms; the film is strained by −0.1% and −1.7% in the plane and +0.5% along its normal", "values": {"valence_offset_eV": 1.59, "conduction_offset_eV": 2.32, "work_of_separation_J_per_m2": 0.36, "shortest_distance_across_A": 2.55, "interface_dipole_eV": 0.42, "alignment": "staggered (type II), with the lower conduction edge in V₂O₅ and the higher valence edge in CaCrO₄"}, "standard_errors": {}, "definitions": {"valence_offset_eV": "The film's valence edge less the substrate's.", "conduction_offset_eV": "The film's conduction edge less the substrate's.", "work_of_separation_J_per_m2": "The energy to part the interface into two relaxed slabs, with the film still strained.", "shortest_distance_across_A": "The shortest distance between an atom of the substrate and one of the film.", "interface_dipole_eV": "How far joining raises the film's levels against the substrate's, from where a common vacuum level puts them."}, "search": ["the learned potential PET-MAD, with D3's dispersion, relaxed 32 placings, and has a work of separation of 0.49 J/m² for this one", "V₂O₅ ends, before relaxing and in one cell of its face, in O, VO at 1.5 Å, O₂ at 2.2 Å, V at 2.8 Å", "CaCrO₄ ends, before relaxing and in one cell of its face, in O₂, Ca₂Cr₂O₄ at 1.3 Å, O₂ at 2.6 Å"], "other_endings": [], "bonding": "shortest distance across 2.55 Å (Ca–O, the film's atom first); contacts within 1.17 times their covalent radii and 0.7 Å of both atoms' shortest: Ca–O 4.5 per nm² at 2.55–2.61 Å", "structure": {"cell_A": [[0.0, 6.248, 0.0], [-7.098, 0.0, 0.0], [0.0, 0.0, 53.76]], "symbols": "O O V O O V O O V O O V O O O O V O O V O O V O O V O O O O V O O V O O V O O V O O O O V O O V O O V O O V O O O O V O O V O O V O O V O O O O V O O V O O V O O V O O O O Ca Ca Cr Cr O O O O O O O O Ca Ca Cr Cr O O O O O O O O Ca Ca Cr Cr O O O O O O O O Ca Ca Cr Cr O O O O O O O O Ca Ca Cr Cr O O O O O O", "substrate_atoms": 84, "positions_from_the_learned_potential_A": [[-0.88, 1.88, 7.31], [-0.89, 5.88, 8.7], [-0.89, 1.48, 8.82], [-2.66, 1.51, 9.43], [-0.89, 3.38, 9.56], [-0.89, 4.91, 10.12], [-2.66, 5.21, 10.58], [-0.89, 0.82, 11.06], [-2.67, 1.13, 11.5], [-2.66, 2.66, 12.03], [-0.89, 4.53, 12.2], [-2.66, 4.57, 12.81], [-2.66, 0.15, 12.94], [-0.89, 1.95, 14.31], [-2.66, 4.15, 14.32], [-0.89, 5.95, 15.69], [-0.89, 1.55, 15.83], [-2.66, 1.56, 16.43], [-0.89, 3.43, 16.59], [-0.89, 4.97, 17.12], [-2.66, 5.29, 17.59], [-0.89, 0.85, 18.03], [-2.66, 1.16, 18.5], [-2.66, 2.71, 19.03], [-0.89, 4.58, 19.19], [-2.66, 4.58, 19.79], [-2.66, 0.19, 19.93], [-0.89, 1.99, 21.3], [-2.66, 4.18, 21.31], [-0.89, 6.02, 22.7], [-0.89, 1.61, 22.81], [-2.66, 1.64, 23.43], [-0.89, 3.5, 23.58], [-0.89, 5.03, 24.11], [-2.66, 5.34, 24.58], [-0.89, 0.98, 25.05], [-2.66, 1.29, 25.48], [-2.66, 2.8, 26.05], [-0.89, 4.68, 26.19], [-2.67, 4.74, 26.78], [-2.66, 0.29, 26.91], [-2.68, 4.31, 28.31], [-4.43, 1.88, 7.31], [-4.44, 5.88, 8.7], [-4.43, 1.48, 8.82], [-6.21, 1.51, 9.43], [-4.44, 3.38, 9.56], [-4.44, 4.91, 10.12], [-6.21, 5.21, 10.58], [-4.44, 0.82, 11.06], [-6.21, 1.13, 11.5], [-6.21, 2.66, 12.03], [-4.44, 4.53, 12.2], [-6.21, 4.57, 12.81], [-6.21, 0.15, 12.94], [-4.44, 1.95, 14.31], [-6.21, 4.15, 14.32], [-4.44, 5.95, 15.69], [-4.44, 1.55, 15.83], [-6.21, 1.56, 16.43], [-4.44, 3.43, 16.59], [-4.44, 4.97, 17.12], [-6.21, 5.29, 17.59], [-4.44, 0.85, 18.03], [-6.21, 1.16, 18.5], [-6.21, 2.71, 19.03], [-4.44, 4.58, 19.19], [-6.21, 4.58, 19.79], [-6.21, 0.19, 19.93], [-4.44, 1.99, 21.3], [-6.21, 4.18, 21.31], [-4.44, 6.02, 22.7], [-4.44, 1.61, 22.81], [-6.21, 1.65, 23.43], [-4.43, 3.5, 23.58], [-4.44, 5.03, 24.11], [-6.21, 5.33, 24.57], [-4.44, 0.98, 25.05], [-6.21, 1.31, 25.47], [-6.21, 2.81, 26.08], [-4.44, 4.68, 26.19], [-6.22, 4.75, 26.79], [-6.21, 0.3, 26.89], [-6.23, 4.41, 28.33], [-6.32, 1.1, 46.45], [-2.77, 1.56, 46.44], [-2.77, 3.64, 45.08], [-6.32, 5.27, 45.08], [-6.32, 2.13, 45.22], [-2.77, 0.54, 45.21], [-0.51, 3.16, 45.27], [-1.48, 5.76, 45.27], [-5.03, 3.15, 45.26], [-4.06, 5.76, 45.25], [-2.75, 1.5, 43.87], [-6.33, 1.17, 43.87], [-2.77, 4.22, 42.84], [-6.32, 4.7, 42.84], [-6.32, 0.58, 41.58], [-2.77, 2.09, 41.58], [-2.79, 5.23, 41.55], [-6.3, 3.69, 41.55], [-4.06, 0.0, 41.59], [-5.02, 2.67, 41.58], [-1.48, 6.21, 41.53], [-0.51, 2.71, 41.52], [-6.24, 4.67, 40.24], [-2.85, 4.26, 40.24], [-6.4, 1.13, 39.28], [-2.69, 1.54, 39.28], [-2.76, 3.7, 37.94], [-6.33, 5.22, 37.95], [-6.3, 2.1, 37.95], [-2.79, 0.58, 37.95], [-0.48, 3.1, 37.95], [-1.51, 5.83, 37.94], [-4.99, 3.1, 37.95], [-4.1, 5.82, 37.94], [-2.69, 1.54, 36.61], [-6.4, 1.13, 36.61], [-2.85, 4.26, 35.65], [-6.24, 4.67, 35.65], [-6.32, 0.56, 34.29], [-2.76, 2.1, 34.28], [-2.78, 5.23, 34.34], [-6.3, 3.68, 34.34], [-4.06, 0.01, 34.31], [-5.02, 2.67, 34.32], [-1.47, 6.22, 34.38], [-0.51, 2.7, 34.38], [-6.32, 4.67, 33.04], [-2.76, 4.24, 33.04], [-6.32, 1.11, 32.05], [-2.73, 1.54, 32.03], [-2.75, 3.67, 30.71], [-6.3, 5.25, 30.72], [-6.3, 2.12, 30.74], [-2.75, 0.55, 30.71], [-0.5, 3.13, 30.72], [-1.45, 5.79, 30.67], [-5.0, 3.12, 30.76], [-4.04, 5.79, 30.7], [-2.76, 1.55, 29.45], [-6.29, 1.14, 29.47]], "relaxed_positions_A": [[-0.88, 1.88, 7.31], [-0.89, 5.88, 8.7], [-0.89, 1.48, 8.82], [-2.66, 1.51, 9.43], [-0.89, 3.38, 9.56], [-0.89, 4.91, 10.12], [-2.66, 5.21, 10.58], [-0.89, 0.82, 11.06], [-2.67, 1.13, 11.5], [-2.66, 2.66, 12.03], [-0.89, 4.53, 12.2], [-2.66, 4.57, 12.81], [-2.66, 0.15, 12.94], [-0.89, 1.95, 14.31], [-2.66, 4.15, 14.32], [-0.89, 5.95, 15.69], [-0.89, 1.55, 15.83], [-2.66, 1.56, 16.43], [-0.89, 3.43, 16.59], [-0.89, 4.97, 17.12], [-2.66, 5.29, 17.59], [-0.89, 0.85, 18.03], [-2.66, 1.16, 18.5], [-2.66, 2.71, 19.03], [-0.89, 4.58, 19.19], [-2.66, 4.58, 19.79], [-2.66, 0.19, 19.93], [-0.89, 1.99, 21.3], [-2.66, 4.18, 21.31], [-0.89, 6.01, 22.69], [-0.89, 1.61, 22.82], [-2.66, 1.64, 23.42], [-0.89, 3.5, 23.58], [-0.89, 5.04, 24.11], [-2.67, 5.35, 24.58], [-0.89, 0.95, 25.03], [-2.66, 1.25, 25.5], [-2.66, 2.78, 26.06], [-0.89, 4.66, 26.2], [-2.67, 4.68, 26.79], [-2.66, 0.27, 26.91], [-2.68, 4.28, 28.31], [-4.43, 1.88, 7.31], [-4.44, 5.88, 8.7], [-4.43, 1.48, 8.82], [-6.21, 1.51, 9.43], [-4.44, 3.38, 9.56], [-4.44, 4.91, 10.12], [-6.21, 5.21, 10.58], [-4.44, 0.82, 11.06], [-6.21, 1.13, 11.5], [-6.21, 2.66, 12.03], [-4.44, 4.53, 12.2], [-6.21, 4.57, 12.81], [-6.21, 0.15, 12.94], [-4.44, 1.95, 14.31], [-6.21, 4.15, 14.32], [-4.44, 5.95, 15.69], [-4.44, 1.55, 15.83], [-6.21, 1.56, 16.43], [-4.44, 3.43, 16.59], [-4.44, 4.97, 17.12], [-6.21, 5.29, 17.59], [-4.44, 0.85, 18.03], [-6.21, 1.16, 18.5], [-6.21, 2.71, 19.03], [-4.44, 4.58, 19.19], [-6.21, 4.58, 19.79], [-6.21, 0.19, 19.93], [-4.44, 1.99, 21.3], [-6.21, 4.18, 21.31], [-4.44, 6.01, 22.69], [-4.44, 1.61, 22.82], [-6.21, 1.64, 23.42], [-4.44, 3.5, 23.58], [-4.44, 5.04, 24.11], [-6.21, 5.34, 24.57], [-4.44, 0.95, 25.03], [-6.21, 1.27, 25.49], [-6.21, 2.8, 26.07], [-4.44, 4.66, 26.19], [-6.22, 4.69, 26.79], [-6.21, 0.28, 26.89], [-6.22, 4.38, 28.33], [-6.31, 1.09, 46.45], [-2.76, 1.55, 46.44], [-2.76, 3.63, 45.08], [-6.31, 5.26, 45.08], [-6.31, 2.12, 45.22], [-2.76, 0.53, 45.21], [-0.5, 3.15, 45.27], [-1.47, 5.75, 45.26], [-5.02, 3.14, 45.26], [-4.05, 5.75, 45.25], [-2.75, 1.49, 43.87], [-6.33, 1.16, 43.87], [-2.76, 4.21, 42.84], [-6.31, 4.69, 42.84], [-6.32, 0.57, 41.58], [-2.76, 2.08, 41.58], [-2.78, 5.22, 41.55], [-6.3, 3.68, 41.55], [-4.06, -0.01, 41.58], [-5.02, 2.66, 41.58], [-1.47, 6.2, 41.53], [-0.51, 2.7, 41.52], [-6.23, 4.66, 40.24], [-2.84, 4.25, 40.24], [-6.39, 1.12, 39.28], [-2.68, 1.53, 39.28], [-2.75, 3.69, 37.94], [-6.32, 5.21, 37.95], [-6.29, 2.09, 37.94], [-2.78, 0.57, 37.94], [-0.47, 3.09, 37.95], [-1.51, 5.82, 37.94], [-4.98, 3.09, 37.95], [-4.09, 5.81, 37.94], [-2.68, 1.53, 36.61], [-6.39, 1.12, 36.61], [-2.84, 4.24, 35.65], [-6.23, 4.66, 35.65], [-6.32, 0.56, 34.32], [-2.76, 2.09, 34.31], [-2.78, 5.22, 34.34], [-6.3, 3.67, 34.34], [-4.05, -0.01, 34.3], [-5.02, 2.66, 34.3], [-1.47, 6.21, 34.37], [-0.51, 2.69, 34.37], [-6.32, 4.68, 33.05], [-2.75, 4.22, 33.04], [-6.33, 1.12, 32.04], [-2.73, 1.5, 32.01], [-2.75, 3.64, 30.78], [-6.3, 5.25, 30.79], [-6.3, 2.11, 30.72], [-2.75, 0.54, 30.67], [-0.49, 3.14, 30.68], [-1.45, 5.77, 30.61], [-5.0, 3.12, 30.73], [-4.04, 5.76, 30.65], [-2.76, 1.56, 29.43], [-6.28, 1.12, 29.46]], "largest_force_eV_per_A": 0.015}, "run_times": ["structure search with the learned potential PET-MAD and D3 (144 atoms): 305 s on 16 vCPUs (AMD EPYC).", "r²SCAN+rVV10 potentials and edges of a bulk crystal in our DFT code, 2 runs (12 to 14 atoms): 6 s each on 16 vCPUs (AMD EPYC, Intel Xeon).", "HSE06 band edges of a bulk crystal in our DFT code, 2 runs (12 to 14 atoms): 11 s each on 16 vCPUs (AMD EPYC, Intel Xeon).", "r²SCAN+rVV10 relaxation of a slab in our DFT code, 3 runs (60 to 144 atoms): 32 to 317 s each on 16 vCPUs (AMD EPYC).", "r²SCAN+rVV10 single point of a slab in our DFT code, 3 runs (60 to 144 atoms): 35 to 258 s each on 16 vCPUs (AMD EPYC, Intel Xeon)."]}